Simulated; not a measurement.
{"reaction": "Sn(C2H5)2(CH3)2 + Zn(C2H5)2 → Sn(C2H5)3(CH3) + Zn(C2H5)(CH3)", "what": "Exchange of ligands in the gas: CH3 on Sn changes places with C2H5 on the Zn of Zn(C2H5)2.", "about": "One reaction of two uncharged molecules in the gas. The first is a precursor for atomic layer or chemical vapour deposition, a fragment of one or the product of its earlier exchanges, and the other a co-reactant, etchant, by-product or radical that it may meet. Such reactions run where doses overlap, and are only analogues of those on a surface. The reaction was listed by rule, so the same pair may react faster in another way, and its molecules may never have been made. Each is taken as a monomer, though some, such as BH3 and many of Al's, dimerise. Formulas show which atoms are joined, and no multiple bonds.", "method": {"program": "PySCF 2.15.1, in Gaussian basis sets with density fitting. Elements beyond Kr have scalar-relativistic core potentials, and lighter ones no relativity.", "search": "The learned potential OrbMol-v2 searched each molecule's shapes, conformers and spins. It sought the path from random guesses with the bonds half made, and by drawing the free molecules together, and followed each saddle down on both sides. Isomers of one complex are taken to interconvert freely.", "structures": "The lowest few forms of each molecule and the lowest path's saddles were relaxed in ωB97X-D3(BJ), in def2-TZVP with def2-SVP on C and H. So were that path's intermediates, and the reactants' complex and the deepest one where the potential binds them by over 34 kJ/mol, in one whole spin. That functional also gave the harmonic vibrations (by finite differences), the dipoles, the Mayer bond orders and the Hirshfeld charges, whose free atoms are spherical, spin-restricted Hartree–Fock ones.", "energies": "Single points on those structures in def2-TZVPD, with no counterpoise correction. ωB97M-V is the main method, and each molecule has the spin that is lowest in it. Open shells are unrestricted, and so is a singlet saddle, pair's complex or molecule with a partly filled d shell, where ωB97X-D3(BJ) finds that lower. Those states were tested for stability only in that functional, from which the others start. The d⁰ molecules of Cr, Ru and Os were tested too, unless a doubt says otherwise, but are taken as open shells only where all four functionals prefer that by 8 kJ/mol or more, since exact exchange favours it. Other singlet molecules are restricted and untested. r²SCAN has no exact exchange, and usually puts barriers too low. Spin–orbit coupling is left out, but for the levels of free O, OH and halogen atoms, which are from separate first-order PBE0 runs in our DFT code.", "thermal_terms": "Ideal gases at 1 bar, of rigid rotors with unscaled harmonic vibrations, each in one conformer. The entropy of modes under about 100 cm⁻¹ is damped by Grimme's formula. All the methods share these terms.", "rates": "Transition-state theory from the free reactants over each saddle, with Eckart's tunnelling. That is in series with their meeting, as hard spheres 5 Å across, and with the products' parting, by detailed balance with such a meeting (or for a single product, with its falling apart at kT/h). They're forward rates, in the limit of high pressure, with any complex in a steady state. An error of 10 kJ/mol changes one eightfold at 300 °C. The shared entropies' error can be tenfold too, and isn't in the spread."}, "known_errors": ["Against measurements on small molecules, ωB97M-V missed three of our five marks. Its reaction enthalpies are off by 7 kJ/mol on average (8%) in 27 cases with no transition metal, which passed, and by 20 (24%) in 14 with one, which missed. Its 16 rates of abstraction are off threefold on average, which passed. Its 12 other rates are off twentyfold, and their changes between like cases by 106%, which missed. The worst are its only two of transition metals: Ti(NMe2)4 with NH3 is ten million times too slow, for no known reason, and Fe(CO)4 with H2, which changes spin, 20,000 times too fast. Its 20 activation energies are off by 7 kJ/mol (42%), which missed. In that order CCSD(T), which lacks that Ti case, is off by 6%, 16%, elevenfold, eightfold and 21%. Four more cases have no calculated rate. Nearly all the rates are of silanes and germanes, and none is of Mo, W, Ru, Rh or Ir, nor of an exchange between centres, a silylation, an addition to an oxo or a transfer of O.", "In 47 random cases with a rate, most of them small, a separate search from other random starts gave one over ten times higher in 1 (2%), by 300,000 times, and over ten times lower in 2.", "DFT refines only the potential's lowest saddle for a stage, unless that fails. "], "molecules": {"Sn(C2H5)2(CH3)2": {"spin": "singlet", "reacting_bonds": ["Sn–C 2.14 Å, order 1.04"], "charges_e": ["Sn +0.50"], "dipole_D": 0.01, "symmetry_number": 2}, "Zn(C2H5)2": {"spin": "singlet", "reacting_bonds": ["Zn–C 1.96 Å, order 0.97"], "charges_e": ["Zn +0.48"], "dipole_D": 0.13, "symmetry_number": 2}, "Sn(C2H5)3(CH3)": {"spin": "singlet", "reacting_bonds": ["Sn–C 2.14 Å, order 0.98"], "charges_e": ["Sn +0.49"], "dipole_D": 0.09, "symmetry_number": 1}, "Zn(C2H5)(CH3)": {"spin": "singlet", "reacting_bonds": ["Zn–C 1.94 Å, order 1.01"], "charges_e": ["Zn +0.48"], "dipole_D": 0.09, "symmetry_number": 1}}, "reaction_enthalpy_at_298_K_kJ_mol": {"ωB97M-V": -9.2, "PW6B95-D3(BJ)": -8.0, "PBE0-D3(BJ)": -8.3, "r²SCAN-D4": -7.7, "range": "1.5 kJ/mol, 18% of their mean size", "signs": "agree"}, "of_which_zero_point_kJ_mol": -0.4, "reaction_entropy_at_298_K_J_mol_K": -3.3, "ωB97M-V_reaction_free_energy_at_1_bar_kJ_mol": {"100 °C": -7.9, "200 °C": -7.5, "300 °C": -7.0, "400 °C": -6.6}, "paths": [{"whole_spin": "singlet", "tries": 224, "path": "The lowest found. A lower one may exist.", "stages": [{"imaginary_mode_cm-1": "171i", "enthalpy_over_the_free_reactants_at_298_K_kJ_mol": {"ωB97M-V": 124.7, "PW6B95-D3(BJ)": 119.1, "PBE0-D3(BJ)": 120.3, "r²SCAN-D4": 109.0, "range": "15.7 kJ/mol, 13% of their mean size", "signs": "agree"}, "of_which_zero_point_kJ_mol": 4.3, "entropy_at_298_K_J_mol_K": -222.6, "parting": ["Sn–C 2.56 Å, order 0.39", "Zn–C 2.09 Å, order 0.64"], "forming": ["Sn–C 2.65 Å, order 0.33", "Zn–C 2.11 Å, order 0.66"], "other_bonds_between_the_two": ["Sn–Zn 2.66 Å, order 0.23"], "charge_on_the_first_reactants_atoms_e": 0.02, "structure_Å": "Sn 0.00 0.00 0.00; C 0.70 1.67 -1.11; H 1.07 2.42 -0.39; H 1.58 1.34 -1.70; C -0.37 2.27 -2.03; H -1.25 2.61 -1.46; H 0.01 3.14 -2.60; H -0.74 1.53 -2.76; C 0.86 -1.90 -0.54; H 1.96 -1.81 -0.60; H 0.50 -2.12 -1.56; C 0.45 -3.00 0.43; H -0.65 -3.11 0.47; H 0.86 -3.99 0.15; H 0.79 -2.79 1.46; C 1.99 0.01 1.62; H 2.43 -0.99 1.74; H 2.42 0.46 0.71; H 2.35 0.65 2.45; C -2.06 -0.45 -0.43; H -2.10 -0.99 -1.39; H -2.68 0.46 -0.50; H -2.49 -1.10 0.35; Zn 0.15 0.06 2.65; C -1.10 1.55 1.85; H -0.50 2.26 2.47; H -1.16 2.06 0.88; C -2.50 1.39 2.44; H -3.09 0.64 1.89; H -2.46 1.05 3.49; H -3.07 2.33 2.42; C -0.24 -0.92 4.32; H -0.56 -0.21 5.11; H 0.67 -1.40 4.71; C -1.34 -1.97 4.12; H -1.58 -2.52 5.04; H -2.28 -1.52 3.76; H -1.05 -2.73 3.37"}], "lowest_complexes_found": [{"what": "the reactants' complex", "enthalpy_over_the_free_reactants_at_298_K_kJ_mol": {"ωB97M-V": -16.5, "PW6B95-D3(BJ)": -18.9, "PBE0-D3(BJ)": -14.0, "r²SCAN-D4": -15.1, "range": "4.9 kJ/mol, 30% of their mean size", "signs": "agree"}, "entropy_at_298_K_J_mol_K": -183.8, "parting": ["Sn–C 2.14 Å, order 1.02", "Zn–C 1.96 Å, order 0.98"], "forming": ["Sn–C 3.87 Å, order 0.00", "Zn–C 3.07 Å, order 0.05"], "charge_on_the_first_reactants_atoms_e": 0.01}]}], "rates": {"°C": [100, 200, 300, 400], "log10_rate_constant_cm3_per_molecule_and_s": {"ωB97M-V": [-35.4, -31.5, -28.9, -27.0], "PW6B95-D3(BJ)": [-34.7, -30.9, -28.4, -26.6], "PBE0-D3(BJ)": [-34.8, -31.0, -28.5, -26.6], "r²SCAN-D4": [-33.2, -29.8, -27.4, -25.8], "range": [2.2, 1.7, 1.5, 1.2]}, "ωB97M-V_log10_chance_per_collision": [-25.8, -21.9, -19.4, -17.5], "ωB97M-V_limited_at_300_°C_by": "a saddle", "ωB97M-V_tunnelling_factor_at_the_highest_saddle": [1.0, 1.0, 1.0, 1.0]}, "run_times": ["search over shapes, conformers and spins, with the learned potential OrbMol-v2, 3 runs (12 to 23 atoms): 16 to 75 s each on 4 vCPUs (AMD EPYC, Intel Xeon).", "ωB97X-D3(BJ) relaxations and vibrations, and single points in four functionals, in PySCF, 3 runs (15 to 26 atoms): 303 to 2,324 s each on 8 vCPUs (AMD EPYC).", "search over shapes, conformers and spins, with the learned potential OrbMol-v2 (26 atoms): 121 s on 16 vCPUs (AMD EPYC).", "ωB97X-D3(BJ) relaxations and vibrations, and single points in four functionals, in PySCF (12 atoms): 303 s on 4 vCPUs (Intel Xeon).", "search for a reaction's path, with the learned potential OrbMol-v2, 2 runs (38 atoms): 2,556 to 2,978 s each on 16 vCPUs (AMD EPYC).", "ωB97X-D3(BJ) saddle search and vibrations, and single points in four functionals, in PySCF (38 atoms): 5,505 s on 16 vCPUs (AMD EPYC).", "ωB97X-D3(BJ) relaxation of a complex, its vibrations, and single points in four functionals, in PySCF (38 atoms): 7,414 s on 16 vCPUs (AMD EPYC)."]}